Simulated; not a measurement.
{"film": "amorphous In–Zn oxide (In:Zn = 5:1)", "defect": "one added O", "series": "Added O atoms in amorphous In–Zn oxide (In:Zn = 5:1), from site to site", "method": "Plane-wave PAW DFT in our DFT code, at the one k-point (¼, ¼, ¼) and at the film's own fixed lattice. r²SCAN found the structures, with the middle of a smooth cutoff at 330 eV in the searches and then at 540 eV. HSE06, DD-PBE0 and HISS are single points at those structures, at 510 eV. DD-PBE0 has 1/ε∞ = 0.244 of exact exchange, by the film's calculated ε∞, and HISS is a double range-separated hybrid. An even number of electrons was relaxed without spin, and then tested for a lower magnetic state in r²SCAN, but in the hybrids only at a peroxide's saddles with a narrow gap. \"HSE06, relaxed\" is no single point, but has each structure converged again in HSE06. At each charge DFT relaxed starting structures about the site. Where a first round of those gave a form of the wanted sort, with an even number of electrons, a learned potential proposed more. The lowest form of that sort was taken, which needn't be the lowest in the cell. Where hops were searched, it then settled, step by step, into any lower minimum that it reaches with its charge kept, either over less than 0.2 eV or, if that minimum is no hop away, by a way no higher than its lowest hop. The film wasn't annealed about it. At −2 the added O is an oxide ion like the rest, and is taken to be the one that is left over when all O are matched to the perfect film's sites by the least movement. At 0 two O are bonded, as a peroxide. The first starts lay within about 3.5 Å of the chosen O, and were followed wherever they relaxed to. The charge −1, which has one hole within 4.2 Å of the added O, was searched from their forms. A single hole counts as trapped if two atoms have at least 0.45 of its spin in r²SCAN, by Hirshfeld's moments. r²SCAN tends to spread a hole, and to distort the film too little about it. It may find none where a hybrid would, and the hybrids' single points may bind one too weakly. That, or a missed form, would make the correlation energy U too low. So a hole was also relaxed in HSE06 directly, with the metals pushed back from one O near the defect, and the spin set there. It began from r²SCAN's lowest minimum, or from the form with no hole, and r²SCAN's starts may include its result. In \"HSE06, relaxed\", levels and comparisons between sites take the lower of the two forms, unless that hole went over 4.2 Å away. Where it's over 0.1 eV the lower, those comparisons leave out the other methods' values that involve this charge, as a film's means always do. They leave out those values in every method where HSE06's hole didn't stay at the defect, and r²SCAN's lies over 0.2 eV above one that spread or went elsewhere. A hop moves the defect by over 1.5 Å, or changes which anions are bonded to each other. It keeps its charge all the way, and in r²SCAN has a barrier back of at least 0.15 eV. Ways on which the charge leaves for a band weren't aimed at, and don't count. An oxide ion often moves by pushing on the next, so any O within 3 Å of it may make that move. But where the spare's own place moves no more than 1.5 Å, it's called a rearrangement, and isn't ranked among the ion's hops. A peroxide's paths were searched without spin, so a lower one on which its two holes part would be missed. A hop's barrier is r²SCAN's highest saddle over the start, with no zero-point energy or correction for images. Where it has several, those within 0.1 eV of that one were tested too, and some lower ones, as where its prefactor is large. So was every saddle at which a peroxide's bond is over 1.6 Å long, or shared with a third O, as the hybrids raise those. Its rate adds the waiting time over any of them that lengthens the wait by a quarter or more in some method. An untested one may still be the slowest. A rate is along that one way, and counts no time in any minimum but the start. A hop's end may fall further. A single hop may be undone, so these aren't the activation energies of diffusion. Climbing-image nudged elastic bands (NEBs) ran towards the likeliest neighbouring minima. A saddle was sought at each hump, and any that converged was relaxed down both sides, until saddles, or NEBs with no hump, joined the two ends, or a few rounds had run. The lowest hops found are given, with each sort of end in turn. Rates are from harmonic transition-state theory with quantum modes and no thermal expansion, times Skodje and Truhlar's tunnelling factor for a parabolic barrier. A prefactor is one saddle's rate divided by exp(−barrier/kT), so it includes the zero-point energy, which the barrier leaves out. Every method's rate has r²SCAN's prefactor, in which any other mode within 15 cm⁻¹ of zero counts as 15. The modes are the whole cell's, at the lower cutoff. Structures and charges are r²SCAN's. A way that was still unjoined after a few rounds of NEBs was dropped, unless those put it under every joined hop, in which case more were run. In, Ga and Zn count as bonded to O, F or N within 2.65, 2.35 and 2.5 Å, and to Cl within 0.35 more. Two anions are bonded within 2.1 Å, or 2.3 with Cl. A metal's count of O leaves out an added O₂. Its bond to O is broken or made if it passes that length by 0.15 Å on both sides.", "film's_making": "The film is modelled by 7 cubic, periodic and stoichiometric cells of 174 atoms, with no surface and no hydrogen of their own. A learned potential cooled each from a melt, at 30 K/ps from 1,900 to 700 K, at no pressure. Most compositions were cooled more slowly, but those like this one then tend to crystallise. 1 more of this film's cells was dropped for beginning to crystallise. r²SCAN relaxed the cells to zero pressure, though a cube keeps a shear stress of about 1 GPa, and aged them: it put a vacancy (neutral, and +2) or a proton at each O, or a hydride beside each metal atom, relaxed, undid that and relaxed again, and kept any form that was over 0.04 eV lower with no O–O or metal–metal bond. A wider search can still find lower ones. A sputtered or ALD film isn't made so, and its structure may differ.", "known_errors": "At 14 sites of seven such defects in two compositions, r²SCAN's search was repeated with about twice the starts and paths. Two, of F and Cl in an O's place, found lower starts and hadn't ended. Of the others' 14 lowest barriers, eight stayed within 0.05 eV, and six fell, by 3 to 23%, so a lower hop is often missed. Converged again in cells four times as large, in r²SCAN at the lower cutoff, 13 barriers moved by 0.06 eV (root mean square; 4% of their mean), and one of them by about 20%. Another, which moves 26 atoms, didn't converge there. At the same structures, 94 r²SCAN barriers, none of them O₂'s, differed in VASP by 0.05 eV (root mean square; 4% of their mean), and the oxide ion's by 9%. Against the RPA at the same structures, 131 barriers of F, Cl, N₂ and the oxide ion differed by 8% in r²SCAN, 4% in HSE06, 5% in DD-PBE0 and 14% in HISS (root mean squares, over their mean of 1.3 eV). But 31 of a peroxide were on average 5% under the RPA's in r²SCAN, and 28% over it in HSE06, 33% in DD-PBE0 and 55% in HISS. These defects' prefactors weren't tested, and nor was the harmonic approximation.", "lab_check": "We know of no measured barrier or rate that is surely this defect's, so these values are unchecked.", "cell": {"atoms": "In60 Zn12 O102", "side_Å": 13.24, "film's_density_g/cm³": 6.63}, "site": "cell 6, site 158, an O that was chosen at random, apart from its cell's others", "charges": [{"charge": "−2", "start": {"it_is": "an oxide ion", "its_anions": [{"atom": "O", "its_metals_(and_how_many_O_each_has)": "In at 2.09 Å (6 O), In at 2.11 Å (6 O), In at 2.19 Å (6 O), In at 2.33 Å (6 O)", "Bader_charge_e": -1.3}]}, "other_charges'_lowest_forms,_with_electrons_at_the_conduction_edge": {"0": {"away_Å": 5.2, "over_this_start,_with_that_move_but_no_barrier_eV": {"r²SCAN": 0.43, "HSE06": 0.59, "DD-PBE0": 1.15, "HISS": 1.36, "HSE06, relaxed": 0.67}}, "−1": {"away_Å": 2.7, "over_this_start,_with_that_move_but_no_barrier_eV": {"r²SCAN": 0.5, "HSE06": 0.86, "DD-PBE0": 1.14, "HISS": 1.43, "HSE06, relaxed": 0.89}}}, "search": "43 relaxations at neighbouring places, 31 NEBs and 30 saddles, some of which may be the same", "hops": [{"hop": "the spare oxide ion moves on", "the_spare's_place_moves,_whichever_O_takes_it,_by_Å": 4.23, "saddles_on_the_way": 3, "film's_change": {"furthest_move": "O by 2.66 Å", "move_over_0.5_Å": "3 O and 1 Zn", "bonds_broken": "5 In–O and 1 Zn–O", "bonds_made": "3 In–O and 1 Zn–O"}, "saddle": {"its_unstable_mode_moves_most": "O", "moving_O's_metals": "In at 2.08 Å (5 O), In at 2.12 Å (5 O)", "atoms_within_3.5_Å_of_the_moving_O_xyz": "O 0.00 0.00 0.00; In -1.30 1.57 0.43; In -1.22 -1.08 -1.35; O -2.34 0.66 -1.27; O -0.80 -2.66 0.19; In -1.82 -1.72 1.74; In 1.21 -2.71 -0.73; O 1.68 1.10 2.36; O -2.41 0.48 1.89; O 0.37 -1.87 -2.51; In 1.46 -0.99 2.75; O 2.16 -2.21 1.08; O -0.82 3.07 -1.08; Zn 3.02 1.29 0.97; In 2.53 1.21 -2.01; O 0.78 1.60 -2.99", "imaginary_wavenumber_cm⁻¹": 70}, "end": {"it_is": "an oxide ion", "its_anions": [{"atom": "O", "its_metals_(and_how_many_O_each_has)": "In at 2.13 Å (5 O), In at 2.14 Å (6 O), In at 2.22 Å (6 O)", "Bader_charge_e": -1.28}]}, "end_over_the_start_eV": {"r²SCAN": 0.58, "HSE06": 0.67, "DD-PBE0": 0.67, "HISS": 0.8, "HSE06, relaxed": 0.68}, "barrier_eV": {"r²SCAN": 0.8, "HSE06": 0.93, "DD-PBE0": 0.93, "HISS": 1.13, "HSE06, relaxed": 0.94}, "barrier's_range_across_methods": {"eV": 0.33, "percent_of_their_mean": 35}, "zero-point_change_eV": -0.04, "rates": {"100 °C": {"prefactor_THz": 11.0, "log10_of_the_rate_per_second": {"r²SCAN": 2.2, "HSE06": 0.5, "DD-PBE0": 0.5, "HISS": -2.2, "HSE06, relaxed": 0.3}, "range_in_decades": 4.5}, "250 °C": {"prefactor_THz": 9.5, "log10_of_the_rate_per_second": {"r²SCAN": 5.3, "HSE06": 4.0, "DD-PBE0": 4.1, "HISS": 2.1, "HSE06, relaxed": 3.9}, "range_in_decades": 3.2}, "400 °C": {"prefactor_THz": 8.9, "log10_of_the_rate_per_second": {"r²SCAN": 7.0, "HSE06": 6.0, "DD-PBE0": 6.0, "HISS": 4.5, "HSE06, relaxed": 5.9}, "range_in_decades": 2.5}}}, {"hop": "the spare oxide ion moves on", "the_spare's_place_moves,_whichever_O_takes_it,_by_Å": 3.43, "saddles_on_the_way": 3, "film's_change": {"furthest_move": "O by 2.77 Å", "move_over_0.5_Å": "5 O, 1 Zn and 3 In", "bonds_broken": "8 In–O and 2 Zn–O", "bonds_made": "6 In–O and 2 Zn–O"}, "saddle": {"its_unstable_mode_moves_most": "In", "moving_O's_metals": "Zn at 1.94 Å (4 O), In at 2.06 Å (6 O), In at 2.45 Å (6 O)", "atoms_within_3.5_Å_of_the_moving_O_xyz": "O 0.00 0.00 0.00; Zn 1.63 -0.50 0.92; In -0.04 2.05 -0.19; In 1.32 -0.29 -2.04; In -2.62 0.31 0.27; O 0.55 -0.75 2.59; O -0.63 -0.88 -2.56; O 1.22 1.81 -1.80; O 2.44 -1.41 -0.62; O -1.99 1.72 -1.27; O -1.78 1.82 1.43; In -0.31 1.37 2.91; O 1.10 2.54 1.69", "imaginary_wavenumber_cm⁻¹": 85}, "end": {"it_is": "an oxide ion", "its_anions": [{"atom": "O", "its_metals_(and_how_many_O_each_has)": "Zn at 1.95 Å (4 O), In at 2.10 Å (6 O), In at 2.11 Å (5 O)", "Bader_charge_e": -1.29}]}, "end_over_the_start_eV": {"r²SCAN": 0.73, "HSE06": 0.79, "DD-PBE0": 0.79, "HISS": 0.91}, "barrier_eV": {"r²SCAN": 0.91, "HSE06": 1.02, "DD-PBE0": 1.02, "HISS": 1.18, "HSE06, relaxed": 1.03}, "barrier's_range_across_methods": {"eV": 0.26, "percent_of_their_mean": 25}, "zero-point_change_eV": -0.01, "rates": {"100 °C": {"prefactor_THz": 2.3, "log10_of_the_rate_per_second": {"r²SCAN": 0.0, "HSE06": -1.4, "DD-PBE0": -1.3, "HISS": -3.5, "HSE06, relaxed": -1.6}, "range_in_decades": 3.5}, "250 °C": {"prefactor_THz": 2.3, "log10_of_the_rate_per_second": {"r²SCAN": 3.6, "HSE06": 2.5, "DD-PBE0": 2.6, "HISS": 1.0, "HSE06, relaxed": 2.4}, "range_in_decades": 2.5}, "400 °C": {"prefactor_THz": 2.3, "log10_of_the_rate_per_second": {"r²SCAN": 5.5, "HSE06": 4.7, "DD-PBE0": 4.8, "HISS": 3.6, "HSE06, relaxed": 4.6}, "range_in_decades": 2.0}}, "notes": ["At the end, relaxing in HSE06 led to another structure, with a move of 0.6 Å, so that has no value."]}], "barriers_of_the_other_hops_that_were_found,_in_r²SCAN_at_the_lower_cutoff_eV": [1.0, 1.2, 1.32, 1.49, 1.63, 1.65], "notes": ["While its hops were searched, it settled 0.07 eV under the first search's lowest form, in r²SCAN, and they start from there.", "In r²SCAN, HSE06 and relaxed HSE06, another charge's lowest form lies under the top of every hop that was found, so it may sooner change its charge. Doing so in place may take more."]}, {"charge": "0", "start": {"it_is": "a peroxide ion", "bonds": ["O–O at 1.481 Å"], "its_anions": [{"atom": "O", "its_metals_(and_how_many_O_each_has)": "In at 2.31 Å (6 O), In at 2.36 Å (6 O), In at 2.42 Å (6 O)", "Bader_charge_e": -0.71}, {"atom": "O", "its_metals_(and_how_many_O_each_has)": "Zn at 2.06 Å (4 O), In at 2.20 Å (6 O), In at 2.39 Å (6 O)", "Bader_charge_e": -0.71}]}, "other_charges'_lowest_forms,_with_electrons_at_the_conduction_edge": {"−1": {"away_Å": 6.0, "over_this_start,_with_that_move_but_no_barrier_eV": {"r²SCAN": 0.07, "HSE06": 0.27, "DD-PBE0": -0.01, "HISS": 0.08, "HSE06, relaxed": 0.22}}, "−2": {"away_Å": 5.2, "over_this_start,_with_that_move_but_no_barrier_eV": {"r²SCAN": -0.43, "HSE06": -0.59, "DD-PBE0": -1.15, "HISS": -1.36, "HSE06, relaxed": -0.67}}}, "search": "36 relaxations at neighbouring places, 12 NEBs and 17 saddles, some of which may be the same", "hops": [{"hop": "the O–O bond passes to another pair of O", "saddles_on_the_way": 1, "film's_change": {"furthest_move": "O by 1.15 Å", "move_over_0.5_Å": "2 O", "bonds_made": "1 In–O"}, "saddle": {"its_unstable_mode_moves_most": "O", "bonds": ["O–O at 1.821 Å", "O–O at 2.056 Å"], "its_anions": [{"atom": "O", "its_metals_(and_how_many_O_each_has)": "In at 2.15 Å (6 O), In at 2.22 Å (6 O), In at 2.32 Å (6 O)", "Bader_charge_e": -0.94}, {"atom": "O", "its_metals_(and_how_many_O_each_has)": "In at 2.14 Å (6 O), In at 2.32 Å (6 O), In at 2.42 Å (6 O)", "Bader_charge_e": -0.71}, {"atom": "O", "its_metals_(and_how_many_O_each_has)": "Zn at 1.94 Å (4 O), In at 2.10 Å (6 O), In at 2.21 Å (6 O)", "Bader_charge_e": -1.08}], "moving_O's_metals": "In at 2.14 Å (6 O), In at 2.32 Å (6 O), In at 2.42 Å (6 O)", "atoms_within_3.5_Å_of_the_moving_O_xyz": "O 0.00 0.00 0.00; O 0.26 1.71 -0.58; O -0.41 -1.99 -0.33; In 1.60 0.01 -1.43; In -2.07 0.62 0.83; In 1.50 -0.14 1.90; O -1.05 0.29 2.61; O 2.70 0.86 0.14; O -0.17 -0.10 -2.97; In -1.16 1.76 -2.20; O -2.70 0.95 -1.10; O 1.78 -2.04 -1.87; O 1.34 1.85 2.44; Zn -1.94 -2.69 0.64; In -0.38 -2.23 -2.54; O 2.20 -2.12 1.56; In 1.83 2.88 0.46; O -3.21 -1.20 0.61; In 1.26 -3.24 -0.08; O -1.80 2.68 1.33", "imaginary_wavenumber_cm⁻¹": 324}, "end": {"it_is": "a peroxide ion", "bonds": ["O–O at 1.506 Å"], "its_anions": [{"atom": "O", "its_metals_(and_how_many_O_each_has)": "In at 2.17 Å (6 O), In at 2.24 Å (6 O), In at 2.47 Å (6 O)", "Bader_charge_e": -0.74}, {"atom": "O", "its_metals_(and_how_many_O_each_has)": "In at 2.16 Å (6 O), In at 2.26 Å (6 O), In at 2.51 Å (7 O)", "Bader_charge_e": -0.7}]}, "end_over_the_start_eV": {"r²SCAN": 0.84, "HSE06": 0.92, "DD-PBE0": 0.92, "HISS": 1.07, "HSE06, relaxed": 0.9}, "barrier_eV": {"r²SCAN": 1.14, "HSE06": 1.59, "DD-PBE0": 1.59, "HISS": 2.03, "HSE06, relaxed": 1.62}, "barrier's_range_across_methods": {"eV": 0.89, "percent_of_their_mean": 56}, "zero-point_change_eV": -0.05, "rates": {"100 °C": {"prefactor_THz": 33.0, "log10_of_the_rate_per_second": {"r²SCAN": -1.9, "HSE06": -8.0, "DD-PBE0": -8.0, "HISS": -13.9, "HSE06, relaxed": -8.4}, "range_in_decades": 12.0}, "250 °C": {"prefactor_THz": 25.0, "log10_of_the_rate_per_second": {"r²SCAN": 2.4, "HSE06": -1.9, "DD-PBE0": -1.9, "HISS": -6.2, "HSE06, relaxed": -2.2}, "range_in_decades": 8.6}, "400 °C": {"prefactor_THz": 23.0, "log10_of_the_rate_per_second": {"r²SCAN": 4.8, "HSE06": 1.5, "DD-PBE0": 1.5, "HISS": -1.8, "HSE06, relaxed": 1.2}, "range_in_decades": 6.7}}}], "barriers_of_the_other_hops_that_were_found,_in_r²SCAN_at_the_lower_cutoff_eV": [1.35, 1.43, 1.55, 1.59, 1.82, 2.27], "notes": ["In r²SCAN, HSE06, DD-PBE0, HISS and relaxed HSE06, another charge's lowest form lies under the top of every hop that was found, so it may sooner change its charge in a film that has free electrons. Doing so in place may take more."]}], "note_on_the_runs": "A run of rough relaxations has up to four, with the time of all and the steps of the longest.", "run_times": ["rough r²SCAN relaxations of a search, in our DFT code, 21 runs (175 atoms): 190 to 1,224 s each on 4 vCPUs (AMD EPYC, AMD EPYC 9755, Intel Xeon).", "rough r²SCAN bands, with their saddles and descents, in our DFT code, 43 runs (175 atoms): 309 to 7,119 s each on 4 vCPUs (AMD EPYC, AMD EPYC 9755, Intel Xeon).", "r²SCAN saddle search and single point, in our DFT code, 3 runs (175 atoms): 706 to 1,222 s each on 8 vCPUs (Intel Xeon).", "single points in HSE06, DD-PBE0, HISS, with the search for lower states, in our DFT code, 6 runs (175 atoms): 39 to 43 s each on one H100.", "HSE06 saddle search and single point, in our DFT code, 3 runs (175 atoms): 29 to 32 s each on one H100.", "r²SCAN relaxation and single point, in our DFT code, 3 runs (175 atoms): 175 to 216 s each on 8 vCPUs (AMD EPYC).", "HSE06 relaxation and single point, in our DFT code, 3 runs (175 atoms): 21 to 24 s each on one H100.", "the whole cell's rough r²SCAN force constants, by finite differences, in our DFT code, 6 runs (175 atoms): 200 to 218 s each on one H100.", "single points in r²SCAN, HSE06, DD-PBE0, HISS, with the search for lower states, in our DFT code, 2 runs (175 atoms): 58 to 59 s each on one H100."]}